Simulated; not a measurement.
{"formula": "Na2Cu2Zr3S8", "space_group": "C2/m", "property": "effective masses", "method": {"name": "r²SCAN without spin–orbit coupling or phonons, as the bare bands' conductivity masses, averaged over each edge's carriers at 300 K", "program": "The DFT code and BoltzTraP2 26.3.1", "known_error": "In our tests against HSE06 with spin–orbit coupling, r²SCAN's mean masses were 8% off for the electrons of 12 semiconductors and 13% off for the holes of nine, which were mostly too light."}, "notes": ["A carrier's mass is the harmonic mean over directions.", "The distance to the next band is the least at one k-point, among the states within 0.1 eV of the edge.", "Values are capped at 50 mₑ. A heavier mass is only rough, and the interpolation's noise can make it far too light.", "Coordinates of k are in the reciprocal axes of the conventional cell.", "The remaining notes are on the crystal's structure and ground state.", "r²SCAN puts Cu's and Ag's filled d levels too high, so such a compound's gap is typically 0.6 to 1.1 eV too narrow, and can close."], "caution": "Some of these results are doubtful; see the notes after them.", "values": {"electron_mass_mₑ": 0.95, "electron_masses_by_direction_mₑ": {"along b": 0.34, "normal to the ab plane": 8.4, "along a": 22}, "electron_density_of_states_mass_mₑ": 2.8, "effective_density_of_conduction_states_at_300_K_per_cm3": 1.2e+20, "conduction_bottom_at": "zone-boundary point k = (0, 0, 0.5)", "distance_to_the_next_conduction_band_eV": 0.01, "hole_mass_mₑ": 0.71, "hole_masses_by_direction_mₑ": {"along b": 0.31, "at 8° from the normal to the ab plane": 0.96, "at 8° from a": "over 50"}, "hole_density_of_states_mass_mₑ": 1.7, "effective_density_of_valence_states_at_300_K_per_cm3": 5.6e+19, "valence_top_at": "Γ", "distance_to_the_next_valence_band_eV": 0.27}, "structure": {"cell": {"a": 13.139, "b": 3.698, "c": 13.569, "beta": 110.53}, "sites": [["Na", "4i", 0.1603, 0, 0.789], ["Cu", "4i", 0.4464, 0, 0.8046], ["Zr", "2a", 0, 0, 0], ["Zr", "4i", 0.1584, 0, 0.3795], ["S", "4i", 0.1573, 0, 0.1863], ["S", "4i", 0.1942, 0, 0.5786], ["S", "4i", 0.3951, 0, 0.0564], ["S", "4i", 0.4841, 0, 0.6533]], "relaxed_in": "r²SCAN", "starting_structure": "a guess, made by putting other elements into another crystal's structure, and relaxing or resizing it with learned potentials"}, "ground_state": {"method": "r²SCAN", "program": "dft", "energy_above_hull_meV_per_atom": 0, "magnetic_order": "none"}, "notes_on_the_results": {"notes": ["Holes, whose edge lies at Γ: 0.31 mₑ along b, 0.96 at 8° from the normal to the ab plane and 69 at 8° from a, with a harmonic mean of 0.71. Their density-of-states mass, with all bands and valleys, is 1.70 mₑ. At the edge's own wavevector, the next band lies 0.34 eV lower. Among the states within 0.1 eV of the edge, that vertical distance falls to about 0.27 eV.", "HSE06 puts the conduction bottom at zone-boundary point k = (1, 0, 0), so the electrons' masses may differ from these."]}, "run_times": {"this_property": ["r²SCAN single point with band energies, 6 runs (15 atoms, 80 k-points): from 10 s (bands at 64 k-points) to 20 s (bands at 320 k-points) on 16 vCPUs (AMD EPYC), summing to 91 s.", "BoltzTraP2, band interpolation and Boltzmann transport (15 atoms, 6 bands, 588 irreducible k-points): 25 s on 4 vCPUs (Intel Xeon).", "Together these used 26 vCPU-minutes."]}}